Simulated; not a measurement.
{"material": "amorphous Sb₂₅As₁₄Ge₁₂S₂₉.₉Te₁₉.₁", "family": "chalcogenide glasses", "design": {"Ge": 12, "As": 14, "Sb": 25, "Si": 0, "Ga": 0, "chalcogens": {"S": 61, "Te": 39}}, "nominal_atomic_percent": {"Sb": 25, "As": 14, "Ge": 12, "S": 29.89, "Te": 19.11}, "method": "One small cell of this glass, which a learned potential quenched from the melt. r²SCAN-D3 in the DFT code relaxed the atoms without spin, in a cell whose volume the potential had set, and HSE06 was run on the result. A gap lies between a cell's highest filled and lowest empty levels at Γ. The gap without tail states leaves about four orbitals per hundred atoms out of each band. The formation energy is from the elements' crystals, with no correction. The quench is many orders of magnitude faster than any real melt's, and the glass has no hydrogen or pores, so a deposited film may be denser or lighter. This composition may crystallise or unmix when it is really melted. In tests r²SCAN-D3 lowered the potential's resting cells by 20 to 75 meV/atom, so the potential's structures are approximate.", "check_against_measurements": "None of these values has been checked against measurements.", "atoms_in_the_cell": {"As": 11, "Ge": 9, "S": 23, "Sb": 19, "Te": 15}, "shows_crystalline_order": false, "formation_energy_ev_per_atom": -0.071, "r2scan_gap_ev": 0.816, "r2scan_gap_without_tail_states_ev": 1.475, "hse06_gap_ev": 1.102, "hse06_gap_without_tail_states_ev": 1.842, "relaxation": {"converged": true, "steps": 27, "energy_change_ev": -2.345, "largest_force_left_ev_per_angstrom": 0.042}, "structure_from_the_learned_potential": {"cubic_cell_side_angstrom": 13.197, "positions_angstrom": {"As": [[12.908, 12.697, 4.541], [3.699, 10.87, 6.009], [8.532, 6.444, 9.444], [6.541, 10.656, 3.694], [3.016, 5.088, 12.033], [1.772, 0.391, 5.62], [4.565, 4.387, 4.527], [11.959, 7.27, 3.333], [6.549, 9.439, 10.245], [11.786, 7.114, 10.958], [4.707, 12.219, 4.13]], "Ge": [[2.224, 3.98, 8.921], [6.058, 0.732, 5.965], [2.925, 11.708, 2.404], [0.039, 6.475, 5.742], [7.878, 2.514, 0.455], [0.642, 8.187, 11.697], [5.148, 7.239, 3.206], [9.688, 7.382, 6.104], [7.469, 2.819, 8.371]], "S": [[6.041, 2.928, 6.681], [1.896, 8.123, 9.836], [1.203, 4.462, 10.88], [1.15, 8.404, 6.377], [11.703, 4.753, 0.476], [11.475, 6.838, 7.339], [10.433, 12.406, 0.732], [3.821, 10.213, 0.991], [5.626, 11.315, 10.987], [6.695, 4.404, 0.692], [9.041, 2.227, 2.335], [3.618, 5.527, 8.205], [8.288, 0.367, 5.753], [3.606, 5.494, 2.738], [9.505, 3.195, 7.5], [3.089, 1.905, 8.962], [7.288, 0.845, 9.437], [2.023, 0.312, 1.443], [1.24, 10.463, 3.26], [7.864, 6.787, 7.311], [5.242, 2.488, 3.481], [0.464, 10.305, 12.456], [6.398, 5.701, 4.394]], "Sb": [[11.824, 11.826, 10.437], [6.286, 10.48, 1.025], [9.3, 12.639, 11.766], [10.572, 4.662, 9.177], [7.417, 10.547, 7.925], [2.652, 0.643, 12.237], [10.6, 9.082, 9.62], [12.127, 11.009, 6.55], [0.147, 5.282, 2.159], [4.671, 3.077, 1.158], [8.64, 12.343, 3.673], [2.632, 8.86, 4.503], [2.718, 10.992, 11.506], [11.115, 1.568, 1.087], [5.507, 12.7, 8.38], [1.158, 2.856, 4.781], [10.131, 6.601, 13.032], [0.944, 0.817, 8.224], [3.994, 6.862, 10.246]], "Te": [[6.049, 0.683, 0.14], [6.494, 7.653, 0.927], [11.717, 1.838, 4.461], [13.154, 1.127, 11.423], [9.752, 5.993, 3.912], [1.879, 6.982, 0.49], [1.652, 11.3, 8.801], [11.049, 8.785, 1.323], [9.7, 2.501, 11.732], [6.838, 4.573, 10.208], [9.802, 9.985, 5.232], [10.865, 13.038, 8.043], [0.181, 3.86, 7.278], [8.778, 9.588, 11.764], [5.375, 8.986, 6.798]]}}, "structure_relaxed_by_dft": {"cubic_cell_side_angstrom": 13.197, "positions_angstrom": {"As": [[12.962, 12.656, 4.451], [3.799, 10.606, 5.968], [8.657, 6.335, 9.612], [6.503, 10.384, 3.294], [3.223, 5.258, 12.215], [1.849, 0.17, 5.616], [4.861, 4.638, 4.56], [11.716, 7.868, 3.456], [6.531, 9.665, 10.162], [11.61, 6.994, 11.046], [4.702, 11.869, 4.007]], "Ge": [[2.5, 3.859, 9.099], [5.249, 1.258, 5.577], [2.835, 11.461, 2.457], [0.049, 6.329, 5.933], [7.879, 2.642, 0.544], [0.475, 8.039, 11.86], [5.157, 7.387, 2.93], [9.709, 7.545, 6.442], [7.571, 2.936, 8.252]], "S": [[5.848, 3.145, 6.916], [1.567, 7.907, 9.891], [1.53, 4.27, 11.078], [1.224, 8.126, 6.679], [11.856, 4.918, 0.632], [11.534, 6.567, 7.596], [10.51, 12.548, 0.829], [3.599, 10.111, 0.856], [5.556, 11.644, 10.474], [6.493, 4.41, 0.572], [9.205, 2.592, 2.318], [3.916, 5.463, 8.52], [7.402, 0.333, 5.648], [3.73, 5.413, 2.719], [9.546, 3.361, 7.288], [3.24, 1.753, 8.955], [7.605, 0.946, 9.315], [1.944, 0.163, 1.637], [1.163, 10.221, 3.392], [7.923, 6.529, 7.503], [5.724, 2.706, 3.555], [0.389, 10.216, 12.486], [6.563, 6.034, 4.258]], "Sb": [[11.833, 11.78, 10.423], [6.071, 10.37, 0.645], [9.347, 12.708, 11.825], [10.756, 4.615, 9.054], [7.724, 10.363, 7.826], [2.473, 0.433, 12.356], [10.627, 8.972, 9.598], [11.872, 11.063, 6.331], [12.593, 5.384, 2.923], [4.623, 2.987, 1.309], [8.17, 12.587, 3.464], [2.579, 8.592, 4.656], [2.56, 10.831, 11.417], [11.203, 1.76, 1.029], [6.043, 12.671, 8.171], [1.395, 2.627, 4.753], [10.052, 6.486, 13.179], [0.993, 0.761, 8.219], [3.855, 7.103, 10.331]], "Te": [[6.188, 0.686, 0.319], [6.339, 7.54, 0.498], [11.896, 1.933, 4.502], [13.151, 1.118, 11.377], [9.958, 5.97, 3.958], [1.884, 6.878, 0.522], [1.496, 11.263, 8.748], [10.836, 8.88, 1.24], [9.721, 2.656, 11.874], [7.02, 4.397, 10.318], [9.635, 10.524, 4.718], [10.848, 13.043, 8.027], [0.569, 3.892, 7.271], [8.82, 9.773, 11.644], [5.694, 8.888, 6.56]]}}, "run_times": ["a learned potential's quench at 0.5 K/ps in LAMMPS, 4 melts to a run, 4 runs (399 to 401 atoms): 7,356 to 7,564 s each on 4 vCPUs (AMD EPYC).", "a learned potential's quench of 6 small cells in LAMMPS (77 atoms): 243 s on 4 vCPUs (AMD EPYC).", "r²SCAN-D3 relaxation, 6 runs (77 to 81 atoms): 142 to 279 s each on 16 vCPUs (AMD EPYC, Intel Xeon).", "r²SCAN-D3 single point, 6 runs (77 to 81 atoms): 8 to 13 s each on 16 vCPUs (AMD EPYC, Intel Xeon).", "HSE06 single point, 6 runs (77 to 81 atoms): 26 to 48 s each on 16 vCPUs (AMD EPYC, Intel Xeon)."]}